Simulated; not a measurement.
{"material": "Pnnm PtGe₂(010) on Pnma SnS(100)", "family": "metals on semiconductors and insulators", "design": {"substrate": "SnS", "film": "PtGe2", "fit": 1}, "method": "One abrupt interface between two stoichiometric slabs in vacuum, at 0 K, with the film strained to the substrate. Indices are on the axes of each space group's standard setting. Each crystal was relaxed beforehand in r²SCAN+rVV10 in VASP. The learned potential PET-MAD ranked its faces and endings, and with D3 chose the arrangement, and but for magnetic metals and some other magnets set the film's thinning and inner displacements and each slab's far face, which DFT holds as they are. r²SCAN+rVV10 in our DFT code (PAW, 480 eV, dipole correction) relaxed up to 6 Å on each side of the interface, and the same atoms of each slab alone, for up to three pairs of endings. The values are those of the pair with the highest work of separation less the cost of its two cuts, which is the potential's less what the bare slabs gain in DFT. Band edges are those of the unstrained bulk crystals in HSE06, plus any spin–orbit shift, lined up by the atoms' potentials in each slab's middle, and followed to the interface along any field there. The spin–orbit shifts of SnS are from r²SCAN in VASP.", "check_against_measurements": {"summary": "The barriers were compared with published measurements on 249 pairs, whatever face was measured and with a pair's two barriers related by its measured gap, and were 0.45 eV off for electrons and 0.53 for holes (root mean square), with the largest misses on wide gaps. Their differences between two substrates under one metal beat predicting none, though for electrons only narrowly without the gaps of over 5 eV, but those between two metals on one substrate didn't: they were 0.44 eV off against 0.38, though 70% of those measured at 0.2 eV or more had the right sign. The works were compared with those of 62 pairs, mostly from liquid drops on ceramics or glass and then raised by 28% (the median by which the solid metals' calculated surface energies exceed their liquids' measured surface tensions), and were 0.76 J/m² too high on average, most of all on nitrides, SiC and diamond, and their differences were worse than predicting none (1.04 against 0.54 J/m²). The dipole is unchecked. Where two metals' barriers were calculated to differ by 0.65 eV or more, the measured difference was typically a third of that, so a ranking of metals is the calculation's, and may not hold in real contacts. The 25 electron barriers that were calculated at 0.6 eV or less, with 1.5 eV or more for holes, were 0.5 eV too low on average. About a fifth of the library was added after this comparison: most of its magnets, ordered alloys and semimetals, every crystal of over 24 atoms, and those with Pr, Nd or a noble gas. Eleven electron barriers with those metals, seven of them Cr's, were then 0.77 eV off, or 0.43 without Cr on BN, which was 2.2 eV too low. Three more were stopped unfinished.", "properties": {"electron barrier": {"bar": "missed, with an error in a change of substrate of 0.63 eV, against a bar of 0.40 and 1.31 for predicting no change", "least_change_taken_as_resolved": "0.65 eV"}, "hole barrier": {"bar": "missed, with an error in a change of substrate of 0.80 eV, against a bar of 0.40 and 1.71 for predicting no change", "least_change_taken_as_resolved": "0.8 eV"}}, "failed": {"a barrier's change between two metals on one substrate": "an error of 0.44 eV, against a bar of 0.40 and 0.38 for predicting no change", "work of separation": "an error in a change of 1.04 J/m², against a bar of 0.45 and 0.54 for predicting no change"}}, "known_limit": "Against measurements of liquid metals on crystals with a gap, this method's works of separation did worse than predicting no change. They are those of ideal, clean faces, and can be many times the measured ones, above all on diamond, SiC and nitrides.", "warnings": ["Nothing tests how far the two crystals would react in time, or whether this interface could be grown. Other faces, endings or oxygen contents can give very different values."], "caution": "Some of these results are doubtful; see the notes after them.", "substrate": {"formula": "SnS", "space_group": "Pnma", "lattice_lengths_A": [11.164, 3.962, 4.426], "face": "(100)", "cells_in_the_ending": 1, "outer_planes_before_relaxing": "Sn, S at 0.3 Å, S at 2.6 Å, Sn at 2.9 Å", "on_the_relaxed_bare_face": "each element's outermost atom lies at a depth of 0.0 Å for Sn and 0.4 Å for S", "hse06_gap_eV": 1.13, "r2scan_rvv10_gap_without_spin_orbit_coupling_eV": 1.05, "spin_orbit_coupling_included": true, "bare_ionisation_energy_eV": 4.7, "bare_electron_affinity_eV": 3.57}, "film": {"formula": "PtGe2", "space_group": "Pnnm", "lattice_lengths_A": [5.759, 6.216, 2.939], "face": "(010)", "cells_in_the_ending": 1, "outer_planes_before_relaxing": "Ge, Pt at 0.8 Å, Ge at 1.6 Å", "on_the_relaxed_bare_face": "each element's outermost atom lies at a depth of 0.0 Å for Ge and 0.9 Å for Pt", "note": "The lattice lengths are the unstrained crystal's, and the bare levels the strained film's.", "bare_work_function_eV": 4.64}, "fit": "6 cells of PtGe₂(010) on 6 of SnS(100), with [001] along [001], in 105.2 Å² and 168 atoms; the film is strained by +3.2% and +0.4% in the plane and −1.3% along its normal", "values": {"electron_barrier_eV": 0.38, "hole_barrier_eV": 0.75, "work_of_separation_J_per_m2": 0.64, "shortest_distance_across_A": 2.37, "interface_dipole_eV": 0.69}, "standard_errors": {}, "definitions": {"electron_barrier_eV": "The substrate's conduction edge less the Fermi level.", "hole_barrier_eV": "The Fermi level less the substrate's valence edge.", "work_of_separation_J_per_m2": "The energy to part the interface into two relaxed slabs, with the film still strained.", "shortest_distance_across_A": "The shortest distance between an atom of the substrate and one of the film.", "interface_dipole_eV": "How far joining raises the film's levels against the substrate's, from where a common vacuum level puts them."}, "search": ["the learned potential PET-MAD, with D3's dispersion, relaxed 32 placings, and has a work of separation of 0.69 J/m² for this one", "SnS ends, before relaxing and in one cell of its face, in Sn, S at 0.3 Å, S at 2.6 Å, Sn at 2.9 Å", "PtGe₂ ends, before relaxing and in one cell of its face, in Ge, Pt at 0.8 Å, Ge at 1.6 Å"], "other_endings": [], "bonding": "shortest distance across 2.37 Å (Ge–S, the film's atom first); contacts within 1.17 times their covalent radii and 0.7 Å of both atoms' shortest: Ge–S 1.9 per nm² at 2.37–2.51 Å, Ge–Sn 2.9 per nm² at 2.78–2.94 Å, Pt–Sn 2.9 per nm² at 2.81–3.03 Å", "structure": {"cell_A": [[0.0, 8.852, 0.0], [-11.887, 0.0, 0.0], [0.0, 0.0, 46.08]], "symbols": "Sn S S Sn Sn S S Sn Sn S S Sn Sn S S Sn Sn S S Sn Sn S S Sn Sn S S Sn Sn S S Sn Sn S S Sn Sn S S Sn Sn S S Sn Sn S S Sn Sn S S Sn Sn S S Sn Sn S S Sn Sn S S Sn Sn S S Sn Sn S S Sn Sn S S Sn Sn S S Sn Sn S S Sn Sn S S Sn Sn S S Sn Sn S S Sn Ge Pt Ge Ge Pt Ge Ge Pt Ge Ge Pt Ge Ge Pt Ge Ge Pt Ge Ge Pt Ge Ge Pt Ge Ge Pt Ge Ge Pt Ge Ge Pt Ge Ge Pt Ge Ge Pt Ge Ge Pt Ge Ge Pt Ge Ge Pt Ge Ge Pt Ge Ge Pt Ge Ge Pt Ge Ge Pt Ge Ge Pt Ge Ge Pt Ge Ge Pt Ge Ge Pt Ge", "substrate_atoms": 96, "positions_from_the_learned_potential_A": [[-4.96, 3.97, 6.77], [-6.94, 2.23, 7.13], [-4.96, 4.43, 9.34], [-6.94, 1.74, 9.68], [-4.95, 2.77, 12.38], [-6.93, 0.07, 12.73], [-4.95, 2.28, 14.97], [-6.93, 0.56, 15.32], [-4.95, 3.87, 17.96], [-6.93, 2.14, 18.31], [-4.95, 4.36, 20.55], [-6.93, 1.66, 20.9], [-4.89, 2.88, 23.84], [-6.87, 0.13, 23.79], [-4.73, 2.69, 26.57], [-7.11, 0.29, 26.46], [-4.96, 8.39, 6.77], [-6.94, 6.66, 7.13], [-4.96, 0.01, 9.34], [-6.94, 6.16, 9.68], [-4.95, 7.2, 12.38], [-6.93, 4.5, 12.73], [-4.95, 6.71, 14.97], [-6.93, 4.98, 15.32], [-4.95, 8.3, 17.96], [-6.93, 6.57, 18.31], [-4.95, 8.78, 20.55], [-6.93, 6.08, 20.9], [-4.87, 7.35, 23.37], [-6.99, 4.51, 24.0], [-5.03, 6.3, 26.55], [-7.33, 4.93, 26.6], [-1.0, 3.97, 6.77], [-2.98, 2.23, 7.13], [-1.0, 4.43, 9.34], [-2.98, 1.74, 9.68], [-0.99, 2.77, 12.38], [-2.97, 0.07, 12.73], [-0.99, 2.28, 14.97], [-2.97, 0.56, 15.32], [-0.99, 3.87, 17.96], [-2.97, 2.14, 18.31], [-0.99, 4.36, 20.55], [-2.97, 1.66, 20.9], [-1.01, 2.84, 23.47], [-2.98, 0.07, 23.98], [-0.86, 2.43, 26.02], [-2.9, 0.74, 27.11], [-1.0, 8.39, 6.77], [-2.98, 6.66, 7.13], [-1.0, 0.01, 9.34], [-2.98, 6.16, 9.68], [-0.99, 7.2, 12.38], [-2.97, 4.5, 12.73], [-0.99, 6.71, 14.97], [-2.97, 4.98, 15.32], [-0.99, 8.3, 17.96], [-2.97, 6.57, 18.31], [-0.99, 8.78, 20.55], [-2.97, 6.08, 20.9], [-1.1, 7.17, 23.51], [-2.92, 4.59, 24.05], [-0.89, 6.75, 26.04], [-2.75, 4.81, 26.78], [-8.92, 3.97, 6.77], [-10.9, 2.23, 7.13], [-8.92, 4.43, 9.34], [-10.91, 1.74, 9.68], [-8.91, 2.77, 12.38], [-10.9, 0.07, 12.73], [-8.91, 2.28, 14.97], [-10.9, 0.56, 15.32], [-8.91, 3.87, 17.96], [-10.9, 2.14, 18.31], [-8.91, 4.36, 20.55], [-10.9, 1.66, 20.9], [-8.88, 2.74, 23.51], [-10.93, 0.07, 23.74], [-8.94, 2.13, 26.15], [-10.96, 0.55, 26.21], [-8.92, 8.39, 6.77], [-10.9, 6.66, 7.13], [-8.92, 0.01, 9.34], [-10.91, 6.16, 9.68], [-8.91, 7.2, 12.38], [-10.9, 4.5, 12.73], [-8.91, 6.71, 14.97], [-10.9, 4.98, 15.32], [-8.91, 8.3, 17.96], [-10.9, 6.57, 18.31], [-8.91, 8.78, 20.55], [-10.9, 6.08, 20.9], [-8.85, 7.24, 23.48], [-10.82, 4.52, 23.75], [-8.89, 7.08, 26.15], [-10.86, 5.05, 26.34], [-8.52, 1.63, 39.31], [-10.4, 3.1, 38.58], [-0.47, 1.63, 37.93], [-9.43, 3.1, 36.31], [-1.52, 1.63, 35.61], [-11.47, 3.1, 34.83], [-8.51, 1.64, 33.32], [-10.44, 3.12, 32.49], [-0.52, 1.63, 31.8], [-9.34, 3.14, 30.16], [-1.56, 1.55, 29.5], [-11.54, 3.06, 28.85], [-2.58, 1.63, 39.31], [-4.46, 3.1, 38.58], [-6.41, 1.63, 37.93], [-3.48, 3.1, 36.31], [-7.46, 1.63, 35.61], [-5.53, 3.1, 34.83], [-2.54, 1.64, 33.32], [-4.48, 3.1, 32.52], [-6.47, 1.64, 31.85], [-3.39, 3.09, 30.25], [-7.43, 1.61, 29.55], [-5.47, 3.0, 28.88], [-8.52, 4.58, 39.31], [-10.4, 6.05, 38.58], [-0.47, 4.58, 37.93], [-9.43, 6.05, 36.31], [-1.52, 4.58, 35.61], [-11.47, 6.06, 34.83], [-8.46, 4.57, 33.28], [-10.42, 6.03, 32.53], [-0.53, 4.57, 31.75], [-9.31, 6.01, 30.24], [-1.52, 4.62, 29.45], [-11.44, 6.13, 28.94], [-2.58, 4.58, 39.31], [-4.46, 6.05, 38.58], [-6.41, 4.58, 37.93], [-3.48, 6.05, 36.31], [-7.46, 4.58, 35.61], [-5.53, 6.06, 34.83], [-2.54, 4.58, 33.3], [-4.5, 6.05, 32.53], [-6.45, 4.57, 31.75], [-3.42, 6.07, 30.28], [-7.3, 4.6, 29.37], [-5.45, 6.23, 28.86], [-8.52, 7.53, 39.31], [-10.4, 0.15, 38.58], [-0.47, 7.53, 37.93], [-9.43, 0.15, 36.31], [-1.52, 7.53, 35.61], [-11.47, 0.15, 34.83], [-8.52, 7.53, 33.33], [-10.45, 0.16, 32.54], [-0.51, 7.52, 31.89], [-9.38, 0.17, 30.26], [-1.5, 7.53, 29.62], [-11.45, 0.12, 28.87], [-2.58, 7.53, 39.31], [-4.46, 0.15, 38.58], [-6.41, 7.53, 37.93], [-3.48, 0.15, 36.31], [-7.46, 7.53, 35.61], [-5.53, 0.15, 34.83], [-2.57, 7.52, 33.34], [-4.5, 0.16, 32.58], [-6.47, 7.52, 31.88], [-3.42, 0.11, 30.35], [-7.45, 7.57, 29.6], [-5.48, 0.15, 28.86]], "relaxed_positions_A": [[-4.96, 3.97, 6.77], [-6.94, 2.23, 7.13], [-4.96, 4.43, 9.34], [-6.94, 1.74, 9.68], [-4.95, 2.77, 12.38], [-6.93, 0.07, 12.73], [-4.95, 2.28, 14.97], [-6.93, 0.56, 15.32], [-4.95, 3.87, 17.96], [-6.93, 2.14, 18.31], [-4.95, 4.36, 20.55], [-6.93, 1.66, 20.9], [-4.9, 2.89, 23.78], [-6.86, 0.14, 23.76], [-4.81, 2.67, 26.55], [-7.1, 0.31, 26.41], [-4.96, 8.39, 6.77], [-6.94, 6.66, 7.13], [-4.96, 0.01, 9.34], [-6.94, 6.16, 9.68], [-4.95, 7.2, 12.38], [-6.93, 4.5, 12.73], [-4.95, 6.71, 14.97], [-6.93, 4.98, 15.32], [-4.95, 8.3, 17.96], [-6.93, 6.57, 18.31], [-4.95, 8.78, 20.55], [-6.93, 6.08, 20.9], [-4.86, 7.36, 23.35], [-6.95, 4.49, 23.96], [-5.01, 6.34, 26.58], [-7.27, 4.86, 26.62], [-1.0, 3.97, 6.77], [-2.98, 2.23, 7.13], [-1.0, 4.43, 9.34], [-2.98, 1.74, 9.68], [-0.99, 2.77, 12.38], [-2.97, 0.07, 12.73], [-0.99, 2.28, 14.97], [-2.97, 0.56, 15.32], [-0.99, 3.87, 17.96], [-2.97, 2.14, 18.31], [-0.99, 4.36, 20.55], [-2.97, 1.66, 20.9], [-1.02, 2.86, 23.47], [-3.0, 0.07, 23.99], [-0.97, 2.34, 26.01], [-2.97, 0.73, 27.09], [-1.0, 8.39, 6.77], [-2.98, 6.66, 7.13], [-1.0, 0.01, 9.34], [-2.98, 6.16, 9.68], [-0.99, 7.2, 12.38], [-2.97, 4.5, 12.73], [-0.99, 6.71, 14.97], [-2.97, 4.98, 15.32], [-0.99, 8.3, 17.96], [-2.97, 6.57, 18.31], [-0.99, 8.78, 20.55], [-2.97, 6.08, 20.9], [-1.1, 7.2, 23.49], [-2.92, 4.6, 24.05], [-0.93, 6.78, 26.03], [-2.75, 4.81, 26.75], [-8.92, 3.97, 6.77], [-10.9, 2.23, 7.13], [-8.92, 4.43, 9.34], [-10.91, 1.74, 9.68], [-8.91, 2.77, 12.38], [-10.9, 0.07, 12.73], [-8.91, 2.28, 14.97], [-10.9, 0.56, 15.32], [-8.91, 3.87, 17.96], [-10.9, 2.14, 18.31], [-8.91, 4.36, 20.55], [-10.9, 1.66, 20.9], [-8.88, 2.75, 23.54], [-10.92, 0.06, 23.76], [-8.96, 2.15, 26.16], [-11.02, 0.54, 26.25], [-8.92, 8.39, 6.77], [-10.9, 6.66, 7.13], [-8.92, 0.01, 9.34], [-10.91, 6.16, 9.68], [-8.91, 7.2, 12.38], [-10.9, 4.5, 12.73], [-8.91, 6.71, 14.97], [-10.9, 4.98, 15.32], [-8.91, 8.3, 17.96], [-10.9, 6.57, 18.31], [-8.91, 8.78, 20.55], [-10.9, 6.08, 20.9], [-8.85, 7.23, 23.5], [-10.84, 4.52, 23.82], [-8.87, 6.99, 26.16], [-10.87, 5.1, 26.41], [-8.51, 1.65, 39.33], [-10.39, 3.12, 38.6], [-0.45, 1.64, 37.95], [-9.41, 3.12, 36.33], [-1.5, 1.65, 35.63], [-11.46, 3.12, 34.85], [-8.49, 1.66, 33.33], [-10.41, 3.14, 32.52], [-0.48, 1.65, 31.8], [-9.35, 3.16, 30.19], [-1.57, 1.55, 29.5], [-11.55, 3.11, 28.92], [-2.57, 1.65, 39.33], [-4.44, 3.12, 38.6], [-6.4, 1.64, 37.95], [-3.47, 3.12, 36.33], [-7.45, 1.65, 35.63], [-5.52, 3.12, 34.85], [-2.51, 1.66, 33.32], [-4.46, 3.13, 32.55], [-6.43, 1.66, 31.9], [-3.39, 3.12, 30.26], [-7.44, 1.64, 29.63], [-5.49, 3.03, 28.93], [-8.51, 4.6, 39.33], [-10.39, 6.07, 38.6], [-0.45, 4.59, 37.95], [-9.41, 6.07, 36.33], [-1.5, 4.6, 35.63], [-11.46, 6.07, 34.85], [-8.44, 4.58, 33.31], [-10.39, 6.04, 32.57], [-0.49, 4.59, 31.81], [-9.33, 6.02, 30.26], [-1.51, 4.66, 29.51], [-11.47, 6.15, 28.96], [-2.57, 4.6, 39.33], [-4.44, 6.07, 38.6], [-6.4, 4.59, 37.95], [-3.47, 6.07, 36.33], [-7.45, 4.6, 35.63], [-5.52, 6.07, 34.85], [-2.52, 4.59, 33.32], [-4.47, 6.06, 32.57], [-6.42, 4.59, 31.79], [-3.43, 6.08, 30.3], [-7.32, 4.63, 29.42], [-5.46, 6.22, 28.91], [-8.51, 7.55, 39.33], [-10.39, 0.17, 38.6], [-0.45, 7.54, 37.95], [-9.41, 0.17, 36.33], [-1.5, 7.55, 35.63], [-11.46, 0.17, 34.85], [-8.5, 7.55, 33.34], [-10.41, 0.19, 32.57], [-0.46, 7.55, 31.91], [-9.37, 0.18, 30.3], [-1.51, 7.56, 29.67], [-11.45, 0.14, 28.96], [-2.57, 7.55, 39.33], [-4.44, 0.17, 38.6], [-6.4, 7.54, 37.95], [-3.47, 0.17, 36.33], [-7.45, 7.55, 35.63], [-5.52, 0.17, 34.85], [-2.54, 7.54, 33.34], [-4.48, 0.18, 32.6], [-6.43, 7.54, 31.92], [-3.45, 0.15, 30.34], [-7.44, 7.55, 29.65], [-5.54, 0.18, 28.9]], "largest_force_eV_per_A": 0.032}, "notes_on_the_results": {"warnings": ["The comparison with measurements had no search of the whole zone, and took every spin–orbit shift from r²SCAN, so it doesn't test how the edges of SnS are found here."]}, "run_times": ["structure search with the learned potential PET-MAD and D3 (168 atoms): 163 s on 16 vCPUs (AMD EPYC).", "r²SCAN+rVV10 potentials and edges of a bulk crystal in our DFT code (8 atoms): 8 s on 16 vCPUs (Intel Xeon).", "HSE06 band edges of a bulk crystal in our DFT code (8 atoms): 20 s on 16 vCPUs (Intel Xeon).", "r²SCAN+rVV10 relaxation of a slab in our DFT code, 3 runs (72 to 168 atoms): 130 to 538 s each on 16 vCPUs (Intel Xeon).", "r²SCAN+rVV10 single point of a slab in our DFT code (168 atoms): 231 s on 60 vCPUs (Intel Xeon).", "r²SCAN+rVV10 single point of a slab in our DFT code, 2 runs (72 to 96 atoms): 103 to 228 s each on 16 vCPUs (AMD EPYC, Intel Xeon).", "HSE06 band edges of SnS, at listed points and over the zone, in our DFT code (8 atoms): 13 s on 16 vCPUs (AMD EPYC)."]}